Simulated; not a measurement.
{"reaction": "Ru(C6H6)(chd) + Si(O)(OSiH3)3 → Ru(cyclo[CH2CHCHCHCHCH])(C6H6) + Si(OH)(OSiH3)3", "site": "Si(O)(OSiH3)3 stands for a non-bridging oxygen, which is an Si–O radical. The surface is silica.", "what": "Abstraction. It breaks C–H, and makes O–H.", "abbreviations": {"chd": "1,3-cyclohexadiene, C6H8", "C6H6": "benzene, C6H6"}, "about": "In area-selective deposition, unwanted growth often starts at a few sites or flaws of the surface that should stay bare. This is one first reaction at such a site, of a precursor, a fragment of one, an inhibitor, a co-reactant or a by-product. The second reactant is a small molecule that stands for one site of a surface, and its other groups only cap the bonds that would go on into the solid. It's free in the gas, so it lacks the solid's stiffness, crowding and neighbouring sites, and a cap that bends round and binds can set a value or a trend. Each molecule is taken as a monomer, though some dimerise, as many of Al's do. The entropies and rates are those of two free molecules, so they don't give a chance of sticking to a surface. The reaction was listed by rule, so the same pair may react faster in another way, and its molecules may never have been made. A complex may be held by a cap, and needn't be the lowest. Formulas show which atoms were joined at the start, and no multiple bonds.", "method": {"program": "PySCF 2.15.1, in Gaussian basis sets with density fitting. Elements beyond Kr have scalar-relativistic core potentials, and lighter ones no relativity.", "search": "The learned potential OrbMol-v2 searched each molecule's shapes, conformers and spins. It sought the path from random guesses with the bonds half made, and by drawing the free molecules together, and followed each saddle down on both sides. Isomers of one complex are taken to interconvert freely.", "structures": "The lowest few forms of each molecule and the lowest path's saddles were relaxed in ωB97X-D3(BJ), in def2-TZVP with def2-SVP on C and H. So were that path's intermediates, and the reactants' complex and the deepest one where the potential binds them by over 34 kJ/mol, in one whole spin. That functional also gave the harmonic vibrations (by finite differences), the dipoles, the Mayer bond orders and the Hirshfeld charges, whose free atoms are spherical, spin-restricted Hartree–Fock ones.", "energies": "Single points on those structures in def2-TZVPD, with no counterpoise correction. ωB97M-V is the main method, and each molecule has the spin that is lowest in it. Open shells are unrestricted, and so is a singlet saddle, pair's complex or molecule with a partly filled d shell, where ωB97X-D3(BJ) finds that lower. Those states were tested for stability only in that functional, from which the others start. The d⁰ molecules of Cr, Ru and Os were tested too, unless a doubt says otherwise, but are taken as open shells only where all four functionals prefer that by 8 kJ/mol or more, since exact exchange favours it. Other singlet molecules are restricted and untested. r²SCAN has no exact exchange, and usually puts barriers too low. Spin–orbit coupling is left out, but for the levels of free O, OH and halogen atoms, which are from separate first-order PBE0 runs in our DFT code.", "thermal_terms": "Ideal gases at 1 bar, of rigid rotors with unscaled harmonic vibrations, each in one conformer. The entropy of modes under about 100 cm⁻¹ is damped by Grimme's formula. All the methods share these terms.", "rates": "Transition-state theory from the free reactants over each saddle, with Eckart's tunnelling. That is in series with their meeting, as hard spheres 5 Å across, and with the products' parting, by detailed balance with such a meeting (or for a single product, with its falling apart at kT/h). They're forward rates, in the limit of high pressure, with any complex in a steady state. An error of 10 kJ/mol changes one eightfold at 300 °C. The shared entropies' error can be tenfold too, and isn't in the spread."}, "known_errors": ["Against measurements on small molecules, ωB97M-V missed three of our five marks. Its reaction enthalpies are off by 7 kJ/mol on average (8%) in 27 cases with no transition metal, which passed, and by 20 (24%) in 14 with one, which missed. Its 16 rates of abstraction are off threefold on average, which passed. Its 12 other rates are off twentyfold, and their changes between like cases by 106%, which missed. The worst are its only two of transition metals: Ti(NMe2)4 with NH3 is ten million times too slow, for no known reason, and Fe(CO)4 with H2, which changes spin, 20,000 times too fast. Its 20 activation energies are off by 7 kJ/mol (42%), which missed. In that order CCSD(T), which lacks that Ti case, is off by 6%, 16%, elevenfold, eightfold and 21%. Four more cases have no calculated rate. Nearly all the rates are of silanes and germanes, and none is of Mo, W, Ru, Rh or Ir, nor of an exchange between centres, a silylation, an addition to an oxo or a transfer of O.", "In 47 random cases with a rate, most of them small, a separate search from other random starts gave one over ten times higher in 1 (2%), by 300,000 times, and over ten times lower in 2.", "DFT refines only the potential's lowest saddle for a stage, unless that fails. ", "No site's model was checked against a measurement on a surface. So a small difference between two sites may be chance."], "molecules": {"Ru(C6H6)(chd)": {"spin": "singlet", "reacting_bonds": ["C–H 1.10 Å, order 0.94"], "charges_e": ["Ru +0.32", "C -0.08"], "dipole_D": 2.07, "symmetry_number": 1}, "Si(O)(OSiH3)3": {"spin": "doublet", "dipole_D": 1.33, "symmetry_number": 1}, "Ru(cyclo[CH2CHCHCHCHCH])(C6H6)": {"spin": "doublet", "charges_e": ["Ru +0.29"], "dipole_D": 1.59, "symmetry_number": 1}, "Si(OH)(OSiH3)3": {"spin": "singlet", "reacting_bonds": ["O–H 0.96 Å, order 0.93"], "charges_e": ["O -0.31"], "dipole_D": 0.85, "symmetry_number": 1}}, "reaction_enthalpy_at_298_K_kJ_mol": {"ωB97M-V": -154.6, "PW6B95-D3(BJ)": -153.7, "PBE0-D3(BJ)": -146.5, "r²SCAN-D4": -146.8, "range": "8.1 kJ/mol, 5% of their mean size", "signs": "agree"}, "of_which_zero_point_kJ_mol": -5.2, "reaction_entropy_at_298_K_J_mol_K": -2.9, "ωB97M-V_reaction_free_energy_at_1_bar_kJ_mol": {"100 °C": -153.8, "200 °C": -154.2, "300 °C": -154.8, "400 °C": -155.5}, "paths": [{"whole_spin": "doublet", "tries": 88, "path": "The lowest found. A lower one may exist.", "stages": [{"no_barrier": "On the potential the free reactants can fall together into the products' complex with no barrier. ωB97X-D3(BJ) single points at 18 places on that approach, from -2 to -162 kJ/mol over those molecules in their lowest spins, show none over 4 kJ/mol, though one between two of them wouldn't show, and that functional and basis tend to bind more than ωB97M-V does."}], "lowest_complexes_found": [{"what": "the reactants' complex", "enthalpy_over_the_free_reactants_at_298_K_kJ_mol": {"ωB97M-V": -210.2, "PW6B95-D3(BJ)": -202.3, "PBE0-D3(BJ)": -199.1, "r²SCAN-D4": -205.6, "range": "11.1 kJ/mol, 5% of their mean size", "signs": "agree"}, "entropy_at_298_K_J_mol_K": -201.6, "parting": ["C–H 1.10 Å, order 0.94"], "forming": ["O–H 3.74 Å, order 0.00"], "other_bonds_between_the_two": ["Ru–O 2.00 Å, order 0.46"], "charge_on_the_first_reactants_atoms_e": 0.47, "spin_on_them": 0.96}, {"what": "the products' complex", "enthalpy_over_the_free_reactants_at_298_K_kJ_mol": {"ωB97M-V": -201.7, "PW6B95-D3(BJ)": -204.7, "PBE0-D3(BJ)": -193.0, "r²SCAN-D4": -190.6, "range": "14.1 kJ/mol, 7% of their mean size", "signs": "agree"}, "entropy_at_298_K_J_mol_K": -222.5, "parting": ["C–H 2.88 Å, order 0.00"], "forming": ["O–H 0.97 Å, order 0.84"], "charge_on_the_first_reactants_atoms_e": 0.25, "spin_on_them": 0.99}]}], "rates": {"no_saddle": "The methods enter only by the reaction's free energy, so their agreement says nothing of the rate's error.", "°C": [100, 200, 300, 400], "log10_rate_constant_cm3_per_molecule_and_s": {"hard spheres": [-9.7, -9.6, -9.6, -9.5]}, "ωB97M-V_log10_chance_per_collision": [0.0, 0.0, 0.0, 0.0], "ωB97M-V_limited_at_300_°C_by": "the reactants' meeting, so this is only a ceiling, and the need to line up can make the real rate far lower"}, "run_times": ["search over shapes, conformers and spins, with the learned potential OrbMol-v2, 2 runs (26 to 27 atoms): 127 to 185 s each on 16 vCPUs (AMD EPYC, Intel Xeon).", "ωB97X-D3(BJ) relaxations and vibrations, and single points in four functionals, in PySCF, 2 runs (26 to 27 atoms): 5,092 to 7,426 s each on 8 vCPUs (AMD EPYC).", "search over shapes, conformers and spins, with the learned potential OrbMol-v2, 2 runs (17 to 18 atoms): 46 to 70 s each on 4 vCPUs (AMD EPYC, Intel Xeon).", "ωB97X-D3(BJ) relaxations and vibrations, and single points in four functionals, in PySCF, 2 runs (17 to 18 atoms): 841 to 2,027 s each on 16 vCPUs (AMD EPYC, Intel Xeon).", "search for a reaction's path, with the learned potential OrbMol-v2 (44 atoms): 1,539 s on 16 vCPUs (Intel Xeon).", "ωB97X-D3(BJ) single points along a path, in PySCF (44 atoms): 12,681 s on 32 vCPUs (AMD EPYC).", "ωB97X-D3(BJ) relaxation of a complex, its vibrations, and single points in four functionals, in PySCF, 2 runs (44 atoms): 28,015 to 37,840 s each on 32 vCPUs (AMD EPYC, Intel Xeon)."]}